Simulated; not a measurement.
{"formula": "AcPO4", "space_group": "P2_1/c", "property": "effective masses", "method": {"name": "r²SCAN without spin–orbit coupling or phonons, as the bare bands' conductivity masses, averaged over each edge's carriers at 300 K", "program": "The DFT code and BoltzTraP2 26.3.1"}, "notes": ["A carrier's mass is the harmonic mean over directions.", "The distance to the next band is the least at one k-point, among the states within 0.1 eV of the edge.", "Coordinates of k are in the reciprocal axes of the conventional cell.", "The remaining notes are on the crystal's structure and ground state.", "The gap in r²SCAN is typically 20 to 30% too narrow, by our tests."], "caution": "Some of these results are doubtful; see the notes after them.", "values": {"electron_mass_mₑ": 0.42, "electron_masses_by_direction_mₑ": {"at 15° from a": 0.39, "along b": 0.43, "at 15° from the normal to the ab plane": 0.44}, "electron_density_of_states_mass_mₑ": 0.41, "effective_density_of_conduction_states_at_300_K_per_cm3": 6.7e+18, "conduction_bottom_at": "Γ", "distance_to_the_next_conduction_band_eV": 0.67, "hole_mass_mₑ": 4.5, "hole_masses_by_direction_mₑ": {"along b": 3.2, "at 7° from the normal to the ab plane": 4.9, "at 7° from a": 6.6}, "hole_density_of_states_mass_mₑ": 4.7, "effective_density_of_valence_states_at_300_K_per_cm3": 2.5e+20, "valence_top_at": "zone-boundary point k = (0.5, 0, 0)", "distance_to_the_next_valence_band_eV": 0.0}, "structure": {"cell": {"a": 6.679, "b": 7.272, "c": 8.539, "beta": 126.91}, "sites": [["Ac", "4e", 0.1813, 0.1629, 0.2819], ["P", "4e", 0.3043, 0.666, 0.1935], ["O", "4e", 0.1157, 0.6717, 0.6205], ["O", "4e", 0.2006, 0.5121, 0.2498], ["O", "4e", 0.3195, 0.6122, 0.026], ["O", "4e", 0.428, 0.2191, 0.1346]], "relaxed_in": "r²SCAN", "starting_structure": "a guess, made by putting other elements into another crystal's structure, and relaxing or resizing it with learned potentials"}, "ground_state": {"method": "r²SCAN", "program": "dft", "energy_above_hull_meV_per_atom": 0, "magnetic_order": "none"}, "notes_on_the_results": {"notes": ["The remaining notes are on the crystal's structure and ground state.", "Learned potentials relaxed some other structures of this formula and put them higher, and DFT didn't calculate them, so one may still be lower."], "on_the_method": {"known_error": "We have no test on bands as narrow as its holes', whose masses depend strongly on the functional, and whose real carriers often hop as small polarons, while in our tests the electrons' masses of 12 semiconductors were 8% off HSE06's."}}, "run_times": {"this_property": ["r²SCAN single point with band energies, 6 runs (24 atoms, 36 k-points): from 15 s (bands at 53 k-points) to 99 s (bands at 320 k-points) on 16 vCPUs, summing to 4.8 min.", "BoltzTraP2, band interpolation and Boltzmann transport (24 atoms, 8 bands, 618 irreducible k-points): 19 s on 4 vCPUs (AMD EPYC).", "Together these used 78 vCPU-minutes."]}}